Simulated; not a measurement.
{"material": "I4₁/a CaMoO₄(001) on P-1 HfZrO₄(001) [baddeleyite (001)]", "family": "junctions of semiconductors and insulators", "design": {"substrate": "HfZrO4", "film": "CaMoO4", "fit": 1}, "method": "One abrupt interface between two stoichiometric slabs in vacuum, at 0 K, with the film strained to the substrate. Indices are on the axes of each space group's standard setting. Each crystal was relaxed beforehand in r²SCAN+rVV10 in VASP. The learned potential PET-MAD ranked its faces and endings, and with D3 chose the arrangement, and but for magnetic metals and some other magnets set the film's thinning and inner displacements and each slab's far face, which DFT holds as they are. r²SCAN+rVV10 in our DFT code (PAW, 480 eV, dipole correction) relaxed up to 6 Å on each side of the interface, and the same atoms of each slab alone, for up to three pairs of endings. The values are those of the pair with the highest work of separation less the cost of its two cuts, which is the potential's less what the bare slabs gain in DFT. Band edges are those of the unstrained bulk crystals in HSE06, plus any spin–orbit shift from r²SCAN in VASP, lined up by the atoms' potentials in each slab's middle, and followed to the interface along any field there.", "check_against_measurements": {"summary": "The valence offsets were compared with published measurements on 103 pairs, whatever face was measured, and the conduction offsets on 40, many of them derived from measured gaps. They were 0.91 and 0.93 eV off (root mean square). Half of the valence offsets were within 0.38 eV, but 19 missed by over 1 eV, and the worst by 3.9 eV. Sorted afterwards, those with a face that is said to be made neutral by a partly filled plane, or with a warning of a field, did no better than predicting no change, and those with a gap of over 6 eV were about 1.2 eV off. The work and the dipole are unchecked. About a fifth of the library was added after this comparison: most of its magnets, ordered alloys and semimetals, every crystal of over 24 atoms, and those with Pr, Nd or a noble gas.", "properties": {"valence offset": {"bar": "missed, with a mean error in a change of 0.92 eV, against a bar of 0.35 and 1.76 for predicting no change", "least_change_taken_as_resolved": "0.95 eV"}, "conduction offset": {"bar": "missed, with a mean error in a change of 0.70 eV, against a bar of 0.35 and 1.42 for predicting no change", "least_change_taken_as_resolved": "0.95 eV"}}}, "known_limit": "Our DFT code often warns that a k-mesh, which is shifted off Γ, lacks the crystal's symmetry. For 107 bulk crystals with that warning, the HSE06 gaps were within 0.1 eV of VASP's. Its effect on the slabs is untested.", "warnings": ["HfZrO₄ is a small ordered cell, which stands for a crystal whose mixed atoms are usually disordered. Its gap and band edges may differ from a random one's by a few tenths of an eV.", "Nothing tests how far the two crystals would react in time, or whether this interface could be grown. Other faces, endings or oxygen contents can give very different values."], "caution": "Some of these results are doubtful; see the notes after them.", "substrate": {"formula": "HfZrO4", "space_group": "P-1", "lattice_lengths_A": [5.118, 5.194, 5.295], "face": "(001)", "cells_in_the_ending": 1, "outer_planes_before_relaxing": "O, ZrO at 0.8 Å, HfO at 1.6 Å, O₂ at 2.5 Å (the cut goes through a plane of O₂, and leaves it partly filled, with O)", "on_the_relaxed_bare_face": "each element's outermost atom lies at a depth of 0.0 Å for O, 0.9 Å for Zr and 1.2 Å for Hf", "hse06_gap_eV": 5.37, "r2scan_rvv10_gap_without_spin_orbit_coupling_eV": 4.29, "spin_orbit_coupling_included": true, "bare_ionisation_energy_eV": 8.29, "bare_electron_affinity_eV": 2.93}, "film": {"formula": "CaMoO4", "space_group": "I4_1/a", "lattice_lengths_A": [5.209, 5.209, 11.305], "face": "(001)", "cells_in_the_ending": 1, "outer_planes_before_relaxing": "O₂, CaMo at 1.0 Å, O₂ at 1.9 Å, O₂ at 2.8 Å", "on_the_relaxed_bare_face": "each element's outermost atom lies at a depth of 0.0 Å for O, 1.0 Å for Mo and 1.0 Å for Ca", "note": "The lattice lengths are the unstrained crystal's, and the bare levels the strained film's.", "hse06_gap_eV": 4.82, "r2scan_rvv10_gap_without_spin_orbit_coupling_eV": 3.75, "spin_orbit_coupling_included": true, "bare_ionisation_energy_eV": 8.53, "bare_electron_affinity_eV": 3.72}, "fit": "1 cell of CaMoO₄(001) on 1 of HfZrO₄(001), with [010] along [100], in 26.6 Å² and 90 atoms; the film is strained by −0.3% and −1.8% in the plane and +0.7% along its normal", "values": {"valence_offset_eV": -0.58, "conduction_offset_eV": -1.13, "work_of_separation_J_per_m2": 2.12, "shortest_distance_across_A": 2.23, "interface_dipole_eV": -0.34, "alignment": "staggered (type II), with the lower conduction edge in CaMoO₄ and the higher valence edge in HfZrO₄"}, "standard_errors": {}, "definitions": {"valence_offset_eV": "The film's valence edge less the substrate's.", "conduction_offset_eV": "The film's conduction edge less the substrate's.", "work_of_separation_J_per_m2": "The energy to part the interface into two relaxed slabs, with the film still strained.", "shortest_distance_across_A": "The shortest distance between an atom of the substrate and one of the film.", "interface_dipole_eV": "How far joining raises the film's levels against the substrate's, from where a common vacuum level puts them."}, "search": ["the learned potential PET-MAD, with D3's dispersion, relaxed 32 placings of 2 pairs of endings, and has a work of separation of 2.10 J/m² for this one", "HfZrO₄ ends, before relaxing and in one cell of its face, in O, ZrO at 0.8 Å, HfO at 1.6 Å, O₂ at 2.5 Å (the cut goes through a plane of O₂, and leaves it partly filled, with O)", "CaMoO₄ ends, before relaxing and in one cell of its face, in O₂, CaMo at 1.0 Å, O₂ at 1.9 Å, O₂ at 2.8 Å", "HfZrO₄'s indices are on its ordered cell's axes, and its (001) is the (001) face of its parent baddeleyite"], "other_endings": ["in the same DFT with HfZrO₄ ending in O, HfO at 0.8 Å, ZrO at 1.5 Å, O₂ at 2.5 Å (the cut goes through a plane of O₂, and leaves it partly filled, with O), which ranks 0.90 J/m² behind: valence offset −1.07 eV, conduction offset −1.62 eV, dipole −0.89 eV and work of separation 1.27 J/m², with a bare ionisation energy of 8.36 eV for HfZrO₄ and Ca–O nearest across (its joined cell's furthest atom, of O, moved 0.44 Å)"], "bonding": "shortest distance across 2.23 Å (O–Zr, the film's atom first); contacts within 1.17 times their covalent radii and 0.7 Å of both atoms' shortest: O–Zr 7.5 per nm² at 2.23–2.30 Å, Mo–O 3.8 per nm² at 2.30 Å, Ca–O 7.5 per nm² at 2.44–2.45 Å, O–Hf 3.8 per nm² at 2.51 Å", "structure": {"cell_A": [[5.118, 0.0, 0.0], [0.012, 5.194, 0.0], [0.0, 0.0, 53.76]], "symbols": "O O Zr Hf O O O O Hf Zr O O O O Zr Hf O O O O Hf Zr O O O O Zr Hf O O O O Hf Zr O O O O Zr Hf O O O O Hf Zr O O O O Ca Mo O O O O Ca Mo O O O O Ca Mo O O O O Ca Mo O O O O Ca Mo O O O O Ca Mo O O O O Ca Mo O O", "substrate_atoms": 48, "positions_from_the_learned_potential_A": [[2.81, 3.72, 6.76], [5.11, 1.07, 7.1], [1.57, 5.01, 7.66], [3.94, 2.48, 7.94], [0.36, 3.68, 8.42], [2.36, 1.36, 8.83], [2.75, 4.0, 9.33], [4.69, 1.72, 9.87], [1.27, 2.86, 10.24], [3.51, 0.26, 10.62], [0.07, 4.31, 10.99], [1.92, 1.36, 11.58], [2.39, 3.86, 11.89], [4.22, 0.89, 12.58], [0.84, 5.0, 12.85], [3.05, 2.41, 13.28], [4.78, 3.48, 13.56], [1.48, 1.3, 14.26], [1.98, 3.94, 14.48], [3.81, 1.76, 15.18], [0.41, 2.83, 15.46], [2.62, 0.24, 15.89], [4.36, 4.34, 16.16], [1.04, 1.37, 16.87], [1.56, 3.86, 17.09], [3.35, 0.88, 17.8], [5.09, 4.99, 18.08], [2.19, 2.4, 18.5], [3.91, 3.47, 18.78], [0.62, 1.28, 19.49], [1.12, 3.93, 19.7], [2.94, 1.75, 20.41], [4.67, 2.82, 20.68], [1.76, 0.23, 21.11], [3.5, 4.33, 21.39], [0.2, 1.36, 22.08], [0.68, 3.86, 22.35], [2.53, 0.92, 22.97], [4.22, 4.98, 23.33], [1.32, 2.37, 23.73], [3.01, 3.53, 24.1], [4.94, 1.24, 24.67], [0.24, 3.88, 25.04], [2.19, 1.6, 25.54], [3.76, 2.81, 25.99], [0.97, 0.21, 26.34], [2.59, 4.16, 26.87], [4.61, 1.4, 27.25], [2.2, 4.35, 47.0], [4.51, 0.9, 47.0], [0.8, 2.62, 45.98], [3.36, 0.02, 46.02], [2.48, 1.31, 45.11], [4.24, 3.93, 45.11], [1.65, 3.97, 44.16], [5.08, 1.27, 44.16], [3.37, 2.62, 43.22], [0.8, 0.03, 43.21], [2.05, 0.83, 42.24], [4.69, 4.41, 42.24], [4.69, 1.8, 41.32], [2.04, 3.44, 41.32], [3.36, 0.03, 40.35], [0.81, 2.62, 40.34], [5.11, 3.87, 39.37], [1.62, 1.38, 39.37], [4.18, 1.38, 38.48], [2.55, 3.87, 38.48], [0.8, 0.02, 37.5], [3.36, 2.62, 37.51], [4.6, 3.44, 36.53], [2.14, 1.8, 36.52], [2.14, 4.4, 35.63], [4.6, 0.84, 35.63], [0.81, 2.62, 34.66], [3.36, 0.03, 34.65], [2.54, 1.27, 33.68], [4.19, 3.98, 33.68], [1.61, 3.92, 32.75], [5.12, 1.31, 32.76], [3.36, 2.63, 31.8], [0.81, 0.04, 31.83], [2.09, 0.79, 30.88], [4.7, 4.46, 30.83], [4.7, 1.9, 29.9], [1.99, 3.4, 29.75], [3.48, 5.18, 28.91], [0.78, 2.56, 28.8], [0.01, 3.89, 27.77], [1.79, 1.24, 28.14]], "relaxed_positions_A": [[2.81, 3.72, 6.76], [5.11, 1.07, 7.1], [1.57, 5.01, 7.66], [3.94, 2.48, 7.94], [0.36, 3.68, 8.42], [2.36, 1.36, 8.83], [2.75, 4.0, 9.33], [4.69, 1.72, 9.87], [1.27, 2.86, 10.24], [3.51, 0.26, 10.62], [0.07, 4.31, 10.99], [1.92, 1.36, 11.58], [2.39, 3.86, 11.89], [4.22, 0.89, 12.58], [0.84, 5.0, 12.85], [3.05, 2.41, 13.28], [4.78, 3.48, 13.56], [1.48, 1.3, 14.26], [1.98, 3.94, 14.48], [3.81, 1.76, 15.18], [0.41, 2.83, 15.46], [2.62, 0.24, 15.89], [4.36, 4.34, 16.16], [1.04, 1.37, 16.87], [1.56, 3.86, 17.09], [3.35, 0.88, 17.8], [5.09, 4.99, 18.08], [2.19, 2.4, 18.5], [3.91, 3.47, 18.78], [0.62, 1.28, 19.49], [1.12, 3.93, 19.7], [2.94, 1.75, 20.41], [4.67, 2.82, 20.68], [1.76, 0.23, 21.11], [3.5, 4.33, 21.39], [0.19, 1.36, 22.09], [0.69, 3.86, 22.35], [2.53, 0.92, 22.98], [4.23, 4.98, 23.32], [1.33, 2.37, 23.73], [3.01, 3.52, 24.09], [4.93, 1.24, 24.68], [0.24, 3.88, 25.04], [2.19, 1.6, 25.54], [3.76, 2.81, 25.98], [0.97, 0.21, 26.34], [2.59, 4.16, 26.86], [4.61, 1.42, 27.26], [2.18, 4.35, 46.97], [4.49, 0.9, 46.97], [0.78, 2.62, 45.95], [3.34, 0.03, 45.99], [2.46, 1.31, 45.08], [4.22, 3.94, 45.09], [1.63, 3.97, 44.13], [5.06, 1.28, 44.13], [3.35, 2.63, 43.19], [0.78, 0.03, 43.18], [2.03, 0.84, 42.21], [4.67, 4.41, 42.21], [4.67, 1.8, 41.3], [2.03, 3.44, 41.29], [3.34, 0.03, 40.32], [0.79, 2.63, 40.31], [5.09, 3.87, 39.34], [1.6, 1.39, 39.34], [4.16, 1.39, 38.45], [2.53, 3.87, 38.45], [0.78, 0.03, 37.47], [3.35, 2.63, 37.48], [4.58, 3.44, 36.5], [2.12, 1.8, 36.5], [2.12, 4.4, 35.6], [4.58, 0.85, 35.6], [0.79, 2.63, 34.63], [3.34, 0.03, 34.62], [2.52, 1.28, 33.65], [4.17, 3.98, 33.65], [1.59, 3.93, 32.75], [5.1, 1.32, 32.76], [3.35, 2.64, 31.77], [0.79, 0.04, 31.83], [2.07, 0.79, 30.87], [4.68, 4.46, 30.82], [4.7, 1.9, 29.91], [1.99, 3.4, 29.75], [3.48, 5.18, 28.9], [0.77, 2.55, 28.8], [0.02, 3.9, 27.78], [1.79, 1.24, 28.14]], "largest_force_eV_per_A": 0.063}, "notes_on_the_results": {"warnings": ["HfZrO₄'s bare levels, and so the dipole, are those of its partly filled plane, and may be far from a real surface's. So may the line-up, where the crystals hardly bond."]}, "run_times": ["structure search with the learned potential PET-MAD and D3 (90 atoms): 193 s on 16 vCPUs (AMD EPYC).", "r²SCAN+rVV10 potentials and edges of a bulk crystal in our DFT code, 2 runs (12 atoms): 6 s each on 16 vCPUs (AMD EPYC).", "HSE06 band edges of a bulk crystal in our DFT code, 2 runs (12 atoms): 9 to 10 s each on 16 vCPUs (AMD EPYC).", "r²SCAN+rVV10 relaxation of a slab in our DFT code, 5 runs (42 to 90 atoms): 47 to 396 s each on 16 vCPUs (AMD EPYC, Intel Xeon).", "r²SCAN+rVV10 single point of a slab in our DFT code, 5 runs (42 to 90 atoms): 17 to 92 s each on 16 vCPUs (AMD EPYC)."]}